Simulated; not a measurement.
{"fragment": "H", "formula": "H", "covered_by": "O*, about 17.7 a nm²", "face": "Mo₃Si(110)", "about": "Part of a network of reactions for the thermal atomic layer deposition of Mo3Si on itself. The slab was cut from the crystal at rev-vdW-DF2's lattice (a = 4.891 Å), and is 6.7 Å thick, with its lowest 44% of atoms held and Si outermost. In rev-vdW-DF2 it had the lowest surface energy of 15 endings of 5 low-index faces that aren't polar, each in its smallest cell, at chemical potentials midway between those of the film's equilibria with its two neighbouring solids. In rev-vdW-DF2's tests of this slab with Cl, CO and an adatom, a finer k-mesh than the energies' moved an energy of adsorption by up to 0.008 eV (0.5%), a wider cell (where the site was the same) by 0.005 eV (0.3%), and more held layers by 0.05 eV (3.1%), where the percentages are of those energies' mean size.", "method": "Plane-wave PAW DFT. rev-vdW-DF2 made the structures and vibrations, from starts that learned potentials proposed, and r²SCAN+rVV10, optB88-vdW and RPBE are single points on those structures. optB88-vdW is close kin to rev-vdW-DF2, so their agreement shows little. RPBE has no dispersion, so it binds large fragments too weakly, to the slab and to each other. A star marks what is adsorbed. Energies are electronic, with no zero-point energy unless they say so. PET-MAD ran with D3 dispersion.", "no_result": "In DFT no start left it on the surface with the layer and the slab whole, and with no bond to a spectator that would count here as another species. That doesn't show that it can't bind.", "run_times": ["a search for a fragment's layers with the learned potential PET-MAD (104 atoms): 3,660 s on 16 vCPUs (AMD EPYC).", "anneals by molecular dynamics, and relaxations with a learned potential, and not DFT (96 atoms): 106 s on one shared H100.", "relaxations with a learned potential, and not DFT, 2 runs (96 to 97 atoms): 1 to 4 s each on one shared H100.", "rev-vdW-DF2 relaxation of a slab, 6 runs (96 to 97 atoms): 85 to 212 s each on 16 vCPUs (AMD EPYC, Intel Xeon).", "rev-vdW-DF2 single point on a slab, with a search for lower electronic states, 2 runs (96 atoms): 72 to 526 s each on 16 vCPUs (AMD EPYC, Intel Xeon).", "a search for a fragment's poses with the learned potential PET-MAD (73 atoms): 51 s on 16 vCPUs (AMD EPYC).", "a search for a fragment's poses among spectators with the learned potential PET-MAD (97 atoms): 897 s on 16 vCPUs (AMD EPYC).", "r²SCAN+rVV10 single point on a slab, with a search for lower electronic states (96 atoms): 242 s on 16 vCPUs (AMD EPYC).", "optB88-vdW single point on a slab, with a search for lower electronic states (96 atoms): 75 s on 16 vCPUs (AMD EPYC).", "RPBE single point on a slab, with a search for lower electronic states (96 atoms): 75 s on 16 vCPUs (AMD EPYC)."]}